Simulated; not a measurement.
{"formula": "Lu2Ge2O7", "space_group": "Fd-3m", "property": "elastic stiffness", "method": {"name": "r²SCAN, from the stresses under strains of about 1% with the atoms relaxed, at 0 K", "program": "dft", "known_error": "In our tests of r²SCAN on semiconductors and insulators without moments, the bulk modulus was typically 6% from the measured one (167 crystals), and the shear modulus 4%, mostly too high (57)."}, "notes": ["The constants are the independent ones, in Voigt's notation.", "The first three moduli are a polycrystal's, as Hill's means of Reuss's and Voigt's bounds, and they give the sound speeds and the Debye temperature. The hydrostatic bulk modulus is a single crystal's, in the limit of zero pressure. The minimum conductivity is Cahill's estimate of what vibrations alone would carry in the same solid fully disordered, at high temperature, and isn't the crystal's.", "An elastically stable crystal can still have unstable vibrations.", "The remaining notes are on the crystal's structure and ground state.", "The gap in r²SCAN is typically 20 to 30% too narrow, by our tests."], "values": {"bulk_modulus_GPa": 226, "shear_modulus_GPa": 131, "young_modulus_GPa": 329, "poisson_ratio": 0.26, "elastically_stable": true, "elastic_constants_GPa": {"C11": 421, "C12": 128, "C44": 121}, "density_g_per_cm3": 8.53, "hydrostatic_bulk_modulus_GPa": 226, "bulk_modulus_bounds_GPa": [226, 226], "shear_modulus_bounds_GPa": [130, 131], "universal_anisotropy_index": 0.04, "bulk_over_shear_modulus": 1.73, "young_moduli_along_x_y_z_GPa": [361, 361, 361], "linear_compressibilities_along_x_y_z_per_TPa": [1.47, 1.47, 1.47], "longitudinal_sound_speed_km_per_s": 6.85, "transverse_sound_speed_km_per_s": 3.91, "mean_sound_speed_km_per_s": 4.35, "debye_temperature_K": 587, "minimum_lattice_thermal_conductivity_W_per_m_K": 1.7}, "structure": {"origin_choice": 2, "cell": {"a": 9.815}, "sites": [["Lu", "16c", 0, 0, 0], ["Ge", "16d", 0.5, 0.5, 0.5], ["O", "8a", 0.125, 0.125, 0.125], ["O", "48f", 0.4218, 0.125, 0.125]], "relaxed_in": "r²SCAN", "starting_structure": "a guess, made by putting other elements into another crystal's structure, and relaxing or resizing it with learned potentials"}, "ground_state": {"method": "r²SCAN", "program": "dft", "energy_above_hull_meV_per_atom": 0, "magnetic_order": "none"}, "run_times": {"this_property": ["r²SCAN relaxation in a fixed cell for the elastic constants, 2 runs (22 atoms, 5×5×5 k-mesh, 3 steps): 14 to 23 s each on 16 vCPUs (AMD EPYC)."]}}